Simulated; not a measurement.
{"series": "Adsorption of Pt(MeCp)Me3 on monoclinic HfO₂(001)", "what_changes": "how the surface is ended", "about": "These values are gathered from the members' own records, and the series may have further members that aren't given here. A pair of members is compared in the methods that have both. The methods disagree on it if two put it in opposite orders, each by more than any stated margin, and it's otherwise too close to tell if one is within that margin. Signs are counted likewise. A percentage is null where the mean size is within the margin. Agreement between methods doesn't show that they're right.", "quantities": [{"quantity": "adsorption energy, in eV", "methods_and_checks": ["Plane-wave PAW DFT, with one adsorbate in a periodic slab's cell. A learned potential proposed the poses, r²SCAN+rVV10 relaxed the best, and the other functionals took its lowest structure, which they relaxed again on metals and left as it was elsewhere, so another form may be lower in them. Each value is for the lowest structure found in which the adsorbate stays whole, counted from the clean slab and the free adsorbate, and is negative for binding. A member that reacted in every start, or in effect in its lowest structure, is missing. Reactions weren't searched for and no barrier was calculated, so a member with no remark on a lower product may be only metastable too. Members can also differ in their cell, as each one's coverage shows, and unlike surfaces in their slab's thickness and in how fully they're ended."], "members": [{"member": "bare monoclinic HfO₂(001)", "note": "0.9 per nm²; C bonded to the surface's Hf at 2.38 Å, with 4 Pt–C bonds much stretched, with 1 Hf–O bond of the slab opened; counted from a metastable form of the clean slab; its class is unchecked against measurements; its own record has a doubt", "r²SCAN+rVV10": -2.64, "rev-vdW-DF2": -1.98, "RPBE-D3": -1.83, "HSE06-D3": -2.8, "ωB97M-V": -2.64}, {"member": "fluorinated monoclinic HfO₂(001), with 7.6 bridging F per nm²", "note": "0.9 per nm²; C bonded to the surface's Hf at 2.68 Å; counted from a metastable form of the clean slab; its class is unchecked against measurements", "r²SCAN+rVV10": -0.96, "rev-vdW-DF2": -0.74, "RPBE-D3": -0.79, "HSE06-D3": -1.06, "ωB97M-V": -0.98}, {"member": "aminated monoclinic HfO₂(001), with 3.8 bridging NH₂ and 3.8 bridging OH per nm²", "note": "0.9 per nm²; no bond to the surface; counted from a metastable form of the clean slab; its class is unchecked against measurements", "r²SCAN+rVV10": -0.71, "rev-vdW-DF2": -0.55, "RPBE-D3": -0.79, "HSE06-D3": -0.9, "ωB97M-V": -0.79}, {"member": "hydroxylated monoclinic HfO₂(001), with 7.6 bridging OH per nm²", "note": "0.9 per nm²; H partly bonded to the surface's Hf at 2.73 Å; its class is unchecked against measurements", "r²SCAN+rVV10": -0.86, "rev-vdW-DF2": -0.66, "RPBE-D3": -0.85, "HSE06-D3": -1.01, "ωB97M-V": -0.94}], "agreement": {"margin": 0.05, "all methods": {"on_each_member's_sign": {"agree": 4, "disagree": 0}, "on_each_pair's_order": {"agree": 4, "disagree": 1, "too_close_to_tell": 1}}, "rev-vdW-DF2 against r²SCAN+rVV10": {"on_each_member's_sign": {"agree": 4, "disagree": 0}, "on_each_pair's_order": {"agree": 6, "disagree": 0}, "mean_difference": 0.31, "mean_absolute_difference_as_percent_of_the_mean_size": 24.0, "mean_absolute_difference_in_changes_between_members_as_percent_of_their_mean_size": 25.8}, "RPBE-D3 against r²SCAN+rVV10": {"on_each_member's_sign": {"agree": 4, "disagree": 0}, "on_each_pair's_order": {"agree": 4, "disagree": 1, "too_close_to_tell": 1}, "mean_difference": 0.227, "mean_absolute_difference_as_percent_of_the_mean_size": 20.7, "mean_absolute_difference_in_changes_between_members_as_percent_of_their_mean_size": 48.0}, "HSE06-D3 against r²SCAN+rVV10": {"on_each_member's_sign": {"agree": 4, "disagree": 0}, "on_each_pair's_order": {"agree": 5, "disagree": 0, "too_close_to_tell": 1}, "mean_difference": -0.15, "mean_absolute_difference_as_percent_of_the_mean_size": 11.6, "mean_absolute_difference_in_changes_between_members_as_percent_of_their_mean_size": 4.8}, "ωB97M-V against r²SCAN+rVV10": {"on_each_member's_sign": {"agree": 4, "disagree": 0}, "on_each_pair's_order": {"agree": 5, "disagree": 0, "too_close_to_tell": 1}, "mean_difference": -0.045, "mean_absolute_difference_as_percent_of_the_mean_size": 3.5, "mean_absolute_difference_in_changes_between_members_as_percent_of_their_mean_size": 5.1}}}]}